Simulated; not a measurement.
{"material": "I4/mmm TiAl₃(001) on P-1 CaGe₂O₅(010)", "family": "metals on semiconductors and insulators", "design": {"substrate": "CaGe2O5", "film": "TiAl3", "fit": 1}, "method": "One abrupt interface between two stoichiometric slabs in vacuum, at 0 K, with the film strained to the substrate. Indices are on the axes of each space group's standard setting. Each crystal was relaxed beforehand in r²SCAN+rVV10 in VASP. The learned potential PET-MAD ranked its faces and endings, and with D3 chose the arrangement, and but for magnetic metals and some other magnets set the film's thinning and inner displacements and each slab's far face, which DFT holds as they are. r²SCAN+rVV10 in our DFT code (PAW, 480 eV, dipole correction) relaxed up to 6 Å on each side of the interface, and the same atoms of each slab alone, for up to three pairs of endings. The values are those of the pair with the highest work of separation less the cost of its two cuts, which is the potential's less what the bare slabs gain in DFT. Band edges are those of the unstrained bulk crystals in HSE06, plus any spin–orbit shift from r²SCAN in VASP, lined up by the atoms' potentials in each slab's middle, and followed to the interface along any field there.", "check_against_measurements": {"summary": "The barriers were compared with published measurements on 249 pairs, whatever face was measured and with a pair's two barriers related by its measured gap, and were 0.45 eV off for electrons and 0.53 for holes (root mean square), with the largest misses on wide gaps. Their differences between two substrates under one metal beat predicting none, though for electrons only narrowly without the gaps of over 5 eV, but those between two metals on one substrate didn't: they were 0.44 eV off against 0.38, though 70% of those measured at 0.2 eV or more had the right sign. The works were compared with those of 62 pairs, mostly from liquid drops on ceramics or glass and then raised by 28% (the median by which the solid metals' calculated surface energies exceed their liquids' measured surface tensions), and were 0.76 J/m² too high on average, most of all on nitrides, SiC and diamond, and their differences were worse than predicting none (1.04 against 0.54 J/m²). The dipole is unchecked. Where two metals' barriers were calculated to differ by 0.65 eV or more, the measured difference was typically a third of that, so a ranking of metals is the calculation's, and may not hold in real contacts. The 25 electron barriers that were calculated at 0.6 eV or less, with 1.5 eV or more for holes, were 0.5 eV too low on average. About a fifth of the library was added after this comparison: most of its magnets, ordered alloys and semimetals, every crystal of over 24 atoms, and those with Pr, Nd or a noble gas. Eleven electron barriers with those metals, seven of them Cr's, were then 0.77 eV off, or 0.43 without Cr on BN, which was 2.2 eV too low. Three more were stopped unfinished.", "properties": {"electron barrier": {"bar": "missed, with an error in a change of substrate of 0.63 eV, against a bar of 0.40 and 1.31 for predicting no change", "least_change_taken_as_resolved": "0.65 eV"}, "hole barrier": {"bar": "missed, with an error in a change of substrate of 0.80 eV, against a bar of 0.40 and 1.71 for predicting no change", "least_change_taken_as_resolved": "0.8 eV"}}, "failed": {"a barrier's change between two metals on one substrate": "an error of 0.44 eV, against a bar of 0.40 and 0.38 for predicting no change", "work of separation": "an error in a change of 1.04 J/m², against a bar of 0.45 and 0.54 for predicting no change"}}, "known_limit": "Against measurements of liquid metals on crystals with a gap, this method's works of separation did worse than predicting no change. They are those of ideal, clean faces, and can be many times the measured ones, above all on diamond, SiC and nitrides.", "warnings": ["Nothing tests how far the two crystals would react in time, or whether this interface could be grown. Other faces, endings or oxygen contents can give very different values."], "caution": "Some of these results are doubtful; see the notes after them.", "substrate": {"formula": "CaGe2O5", "space_group": "P-1", "lattice_lengths_A": [5.413, 5.526, 6.858], "face": "(010)", "cells_in_the_ending": 1, "outer_planes_before_relaxing": "O, CaGeO at 1.6 Å, O at 2.0 Å, O₂ at 2.7 Å (the cut goes through a plane of CaGeO₂, and leaves it partly filled, with O)", "on_the_relaxed_bare_face": "each element's outermost atom lies at a depth of 0.0 Å for O, 1.1 Å for Ca and 1.2 Å for Ge", "hse06_gap_eV": 4.67, "r2scan_rvv10_gap_without_spin_orbit_coupling_eV": 3.48, "spin_orbit_coupling_included": true, "bare_ionisation_energy_eV": 8.84, "bare_electron_affinity_eV": 4.17}, "film": {"formula": "TiAl3", "space_group": "I4/mmm", "lattice_lengths_A": [3.816, 3.816, 8.548], "face": "(001)", "cells_in_the_ending": 1, "outer_planes_before_relaxing": "TiAl, Al₂ at 2.1 Å", "on_the_relaxed_bare_face": "each element's outermost atom lies at a depth of 0.0 Å for Al and 0.1 Å for Ti", "note": "The lattice lengths are the unstrained crystal's, and the bare levels the strained film's.", "bare_work_function_eV": 4.34}, "fit": "5 cells of TiAl₃(001) on 2 of CaGe₂O₅(010), with [110] along [100], in 72.7 Å² and 188 atoms; the film is strained by +0.4% and −0.6% in the plane and +0.1% along its normal", "values": {"electron_barrier_eV": 0.2, "hole_barrier_eV": 4.47, "work_of_separation_J_per_m2": 1.7, "shortest_distance_across_A": 1.85, "interface_dipole_eV": -0.02}, "standard_errors": {"electron_barrier_eV": 0.2, "hole_barrier_eV": 0.2, "interface_dipole_eV": 0.2}, "definitions": {"electron_barrier_eV": "The substrate's conduction edge less the Fermi level.", "hole_barrier_eV": "The Fermi level less the substrate's valence edge.", "work_of_separation_J_per_m2": "The energy to part the interface into two relaxed slabs, with the film still strained.", "shortest_distance_across_A": "The shortest distance between an atom of the substrate and one of the film.", "interface_dipole_eV": "How far joining raises the film's levels against the substrate's, from where a common vacuum level puts them.", "standard_errors": "Rough allowances for tied endings, a field in a slab, charge in r²SCAN's bands or a semimetal's gap on the k-mesh. They aren't statistical, and leave out the method's own error."}, "search": ["the learned potential PET-MAD, with D3's dispersion, relaxed 32 placings of 2 pairs of endings, and has a work of separation of 1.73 J/m² for this one", "CaGe₂O₅ ends, before relaxing and in one cell of its face, in O, CaGeO at 1.6 Å, O at 2.0 Å, O₂ at 2.7 Å (the cut goes through a plane of CaGeO₂, and leaves it partly filled, with O)", "TiAl₃ ends, before relaxing and in one cell of its face, in TiAl, Al₂ at 2.1 Å"], "other_endings": ["in the same DFT with TiAl₃ ending in Al₂, TiAl at 2.1 Å, which ranks 0.71 J/m² behind: electron barrier 0.10 eV, hole barrier 4.57 eV, dipole −0.05 eV and work of separation 1.02 J/m², with a bare work function of 4.22 eV for TiAl₃ and Al–O nearest across (its joined cell's furthest atom, of O, moved 0.84 Å; less sure, for charge in r²SCAN's own bands)"], "bonding": "shortest distance across 1.85 Å (Al–O, the film's atom first); contacts within 1.17 times their covalent radii and 0.7 Å of both atoms' shortest: Al–O 2.8 per nm² at 1.85–1.93 Å, Ti–O 6.9 per nm² at 1.95–2.42 Å, Ti–Ge 1.4 per nm² at 2.55 Å, Al–Ca 2.8 per nm² at 3.14–3.36 Å", "structure": {"cell_A": [[5.413, 0.0, 0.0], [-2.615, 13.427, 0.0], [0.0, 0.0, 46.08]], "symbols": "O Ca Ge O O O O Ge Ge O O O O Ge Ca O O Ca Ge O O O O Ge Ge O O O O Ge Ca O O Ca Ge O O O O Ge Ge O O O O Ge Ca O O Ca Ge O O O O Ge Ge O O O O Ge Ca O O Ca Ge O O O O Ge Ge O O O O Ge Ca O O Ca Ge O O O O Ge Ge O O O O Ge Ca O O Ca Ge O O O O Ge Ge O O O O Ge Ca O O Ca Ge O O O O Ge Ge O O O O Ge Ca O Al Al Ti Al Al Al Ti Al Al Al Ti Al Al Al Ti Al Al Al Ti Al Al Al Ti Al Al Al Ti Al Al Al Ti Al Al Al Ti Al Al Al Ti Al Al Al Ti Al Al Al Ti Al Al Al Ti Al Al Al Ti Al Al Al Ti Al", "substrate_atoms": 128, "positions_from_the_learned_potential_A": [[2.94, 3.0, 6.76], [2.66, 1.07, 7.9], [3.4, 4.18, 7.9], [-0.59, 5.29, 7.89], [2.25, 5.44, 8.38], [3.71, 2.98, 9.23], [4.62, 0.6, 8.95], [0.63, 5.43, 9.28], [-0.19, 2.08, 9.75], [0.8, 3.57, 9.63], [1.56, 1.28, 10.1], [-0.86, 5.52, 10.67], [1.69, 5.6, 11.02], [3.17, 6.54, 11.07], [2.56, 3.34, 11.13], [4.52, 1.82, 11.39], [2.19, 0.34, 12.73], [0.14, 5.71, 12.92], [-0.39, 2.42, 12.93], [1.08, 3.38, 12.94], [3.76, 3.58, 13.34], [5.2, 1.02, 13.96], [2.03, 5.36, 14.16], [2.18, 3.58, 14.51], [1.48, 0.22, 14.51], [2.32, 1.8, 14.86], [-0.85, 6.14, 15.06], [0.6, 3.58, 15.68], [3.27, 3.78, 16.08], [-0.67, 4.74, 16.1], [4.21, 1.45, 16.11], [0.76, 0.1, 16.3], [-0.21, 5.27, 17.7], [1.76, 3.92, 17.89], [1.23, 0.63, 17.9], [2.7, 1.59, 17.92], [-0.04, 1.79, 18.31], [2.81, 5.95, 18.94], [3.65, 3.57, 19.13], [3.79, 1.79, 19.48], [-0.92, 5.15, 19.48], [3.94, 0.01, 19.83], [0.77, 4.35, 20.03], [2.21, 1.79, 20.65], [4.88, 1.99, 21.05], [0.94, 2.95, 21.07], [1.82, 6.38, 21.08], [3.78, 5.06, 21.32], [1.45, 3.47, 22.66], [3.39, 2.05, 22.91], [4.24, 5.56, 22.93], [0.32, 6.5, 22.97], [2.94, 6.66, 23.45], [4.45, 4.1, 23.92], [-0.26, 1.8, 24.4], [2.57, 13.39, 24.72], [0.77, 3.28, 24.32], [1.43, 4.82, 24.98], [2.26, 2.44, 25.0], [0.89, 13.36, 25.52], [0.89, 0.08, 26.26], [2.46, 1.2, 26.39], [3.42, 4.45, 26.01], [-0.55, 3.41, 27.51], [-1.08, 9.71, 6.76], [-1.35, 7.78, 7.9], [-0.61, 10.89, 7.9], [0.8, 12.01, 7.89], [-1.76, 12.16, 8.38], [-0.31, 9.7, 9.23], [0.6, 7.32, 8.95], [2.03, 12.14, 9.28], [1.21, 8.79, 9.75], [2.2, 10.28, 9.63], [2.96, 8.0, 10.1], [0.54, 12.23, 10.67], [-2.33, 12.31, 11.02], [-0.84, 13.25, 11.07], [-1.46, 10.05, 11.13], [0.51, 8.53, 11.39], [3.59, 7.06, 12.73], [1.54, 12.42, 12.92], [1.01, 9.13, 12.93], [2.48, 10.09, 12.94], [-0.26, 10.29, 13.34], [1.19, 7.74, 13.96], [-1.98, 12.07, 14.16], [-1.84, 10.29, 14.51], [2.87, 6.94, 14.51], [3.72, 8.51, 14.86], [0.55, 12.85, 15.06], [1.99, 10.29, 15.68], [-0.75, 10.5, 16.08], [0.72, 11.45, 16.1], [0.2, 8.17, 16.11], [2.16, 6.81, 16.3], [1.19, 11.98, 17.7], [3.16, 10.63, 17.89], [2.63, 7.34, 17.9], [-1.31, 8.3, 17.92], [1.36, 8.5, 18.31], [-1.21, 12.66, 18.94], [-0.36, 10.28, 19.13], [-0.22, 8.5, 19.48], [0.48, 11.86, 19.48], [-0.08, 6.72, 19.83], [2.17, 11.06, 20.03], [3.61, 8.5, 20.65], [0.87, 8.71, 21.05], [2.34, 9.66, 21.07], [-2.2, 13.09, 21.08], [-0.25, 11.77, 21.28], [2.88, 10.18, 22.66], [-0.59, 8.78, 22.84], [0.17, 12.29, 22.89], [1.66, 13.22, 22.98], [-1.2, 13.24, 23.44], [0.42, 10.79, 23.81], [1.18, 8.52, 24.42], [1.34, 6.64, 24.64], [2.13, 10.03, 24.28], [2.67, 11.51, 25.07], [-1.65, 9.24, 24.94], [-0.3, 6.57, 25.57], [2.47, 6.87, 26.19], [-1.46, 7.81, 25.93], [-0.56, 11.48, 25.83], [-1.08, 8.45, 27.55], [1.42, 11.55, 39.32], [4.06, 0.81, 39.32], [2.79, 12.89, 37.28], [0.08, 12.89, 37.22], [4.06, 0.8, 35.14], [1.43, 11.55, 35.14], [0.13, 12.88, 33.0], [2.84, 12.9, 33.0], [1.37, 11.53, 30.96], [4.29, 0.81, 30.81], [-2.14, 13.0, 28.46], [0.52, 12.74, 28.72], [4.08, 3.49, 39.32], [4.09, 6.18, 39.32], [0.03, 4.83, 37.28], [2.73, 4.83, 37.22], [4.1, 6.17, 35.14], [4.08, 3.49, 35.14], [2.73, 4.83, 33.02], [0.02, 4.82, 33.04], [4.12, 3.48, 30.92], [4.08, 6.22, 30.92], [-0.07, 4.8, 28.78], [2.63, 4.89, 29.06], [1.35, 0.8, 39.32], [1.37, 3.49, 39.32], [2.72, 2.15, 37.28], [0.01, 2.15, 37.22], [1.37, 3.49, 35.14], [1.35, 0.8, 35.14], [0.07, 2.14, 33.0], [2.77, 2.13, 33.01], [1.58, 0.78, 30.83], [1.38, 3.44, 30.9], [3.02, 2.15, 28.74], [0.32, 2.21, 28.62], [-1.3, 8.86, 39.32], [-1.28, 11.55, 39.32], [0.06, 10.2, 37.28], [2.77, 10.2, 37.22], [-1.28, 11.55, 35.14], [-1.3, 8.86, 35.14], [2.7, 10.22, 33.01], [0.0, 10.2, 33.02], [-1.44, 8.88, 30.91], [-1.34, 11.57, 30.87], [-0.45, 10.13, 28.74], [2.22, 10.48, 28.61], [1.39, 6.18, 39.32], [1.41, 8.86, 39.32], [2.75, 7.52, 37.28], [0.04, 7.52, 37.22], [1.41, 8.86, 35.14], [1.39, 6.18, 35.14], [0.01, 7.52, 33.02], [2.71, 7.53, 33.03], [1.36, 6.2, 30.95], [1.28, 8.88, 30.84], [2.64, 7.58, 28.74], [-0.02, 7.47, 28.83]], "relaxed_positions_A": [[2.94, 3.0, 6.76], [2.66, 1.07, 7.9], [3.4, 4.18, 7.9], [-0.59, 5.29, 7.89], [2.25, 5.44, 8.38], [3.71, 2.98, 9.23], [4.62, 0.6, 8.95], [0.63, 5.43, 9.28], [-0.19, 2.08, 9.75], [0.8, 3.57, 9.63], [1.56, 1.28, 10.1], [-0.86, 5.52, 10.67], [1.69, 5.6, 11.02], [3.17, 6.54, 11.07], [2.56, 3.34, 11.13], [4.52, 1.82, 11.39], [2.19, 0.34, 12.73], [0.14, 5.71, 12.92], [-0.39, 2.42, 12.93], [1.08, 3.38, 12.94], [3.76, 3.58, 13.34], [5.2, 1.02, 13.96], [2.03, 5.36, 14.16], [2.18, 3.58, 14.51], [1.48, 0.22, 14.51], [2.32, 1.8, 14.86], [-0.85, 6.14, 15.06], [0.6, 3.58, 15.68], [3.27, 3.78, 16.08], [-0.67, 4.74, 16.1], [4.21, 1.45, 16.11], [0.76, 0.1, 16.3], [-0.21, 5.27, 17.7], [1.76, 3.92, 17.89], [1.23, 0.63, 17.9], [2.7, 1.59, 17.92], [-0.04, 1.79, 18.31], [2.81, 5.95, 18.94], [3.65, 3.57, 19.13], [3.79, 1.79, 19.48], [-0.92, 5.15, 19.48], [3.94, 0.01, 19.83], [0.77, 4.35, 20.03], [2.21, 1.79, 20.65], [4.88, 1.99, 21.05], [0.94, 2.95, 21.07], [1.82, 6.38, 21.08], [3.79, 5.07, 21.29], [1.45, 3.46, 22.65], [3.37, 2.02, 22.97], [4.24, 5.56, 22.92], [0.32, 6.5, 22.92], [2.93, 6.66, 23.37], [4.44, 4.1, 23.9], [-0.27, 1.82, 24.4], [2.58, 13.41, 24.71], [0.77, 3.29, 24.33], [1.43, 4.85, 24.95], [2.24, 2.45, 25.02], [0.87, 13.38, 25.43], [0.91, 0.08, 26.22], [2.47, 1.18, 26.42], [3.38, 4.43, 26.04], [-0.63, 3.35, 27.53], [-1.08, 9.71, 6.76], [-1.35, 7.78, 7.9], [-0.61, 10.89, 7.9], [0.8, 12.01, 7.89], [-1.76, 12.16, 8.38], [-0.31, 9.7, 9.23], [0.6, 7.32, 8.95], [2.03, 12.14, 9.28], [1.21, 8.79, 9.75], [2.2, 10.28, 9.63], [2.96, 8.0, 10.1], [0.54, 12.23, 10.67], [-2.33, 12.31, 11.02], [-0.84, 13.25, 11.07], [-1.46, 10.05, 11.13], [0.51, 8.53, 11.39], [3.59, 7.06, 12.73], [1.54, 12.42, 12.92], [1.01, 9.13, 12.93], [2.48, 10.09, 12.94], [-0.26, 10.29, 13.34], [1.19, 7.74, 13.96], [-1.98, 12.07, 14.16], [-1.84, 10.29, 14.51], [2.87, 6.94, 14.51], [3.72, 8.51, 14.86], [0.55, 12.85, 15.06], [1.99, 10.29, 15.68], [-0.75, 10.5, 16.08], [0.72, 11.45, 16.1], [0.2, 8.17, 16.11], [2.16, 6.81, 16.3], [1.19, 11.98, 17.7], [3.16, 10.63, 17.89], [2.63, 7.34, 17.9], [-1.31, 8.3, 17.92], [1.36, 8.5, 18.31], [-1.21, 12.66, 18.94], [-0.36, 10.28, 19.13], [-0.22, 8.5, 19.48], [0.48, 11.86, 19.48], [-0.08, 6.72, 19.83], [2.17, 11.06, 20.03], [3.61, 8.5, 20.65], [0.87, 8.71, 21.05], [2.34, 9.66, 21.07], [-2.2, 13.09, 21.08], [-0.23, 11.78, 21.26], [2.88, 10.17, 22.64], [-0.59, 8.79, 22.86], [0.19, 12.31, 22.88], [1.69, 13.22, 22.93], [-1.17, 13.33, 23.34], [0.42, 10.81, 23.79], [1.19, 8.52, 24.35], [1.34, 6.66, 24.61], [2.14, 10.05, 24.28], [2.74, 11.56, 24.97], [-1.66, 9.25, 24.94], [-0.32, 6.6, 25.48], [2.46, 6.89, 26.14], [-1.47, 7.82, 25.93], [-0.55, 11.46, 25.85], [-1.08, 8.42, 27.55], [1.43, 11.54, 39.34], [4.06, 0.8, 39.34], [2.79, 12.88, 37.3], [0.08, 12.88, 37.24], [4.06, 0.79, 35.15], [1.43, 11.54, 35.15], [0.13, 12.88, 33.01], [2.84, 12.88, 33.0], [1.4, 11.5, 30.96], [4.31, 0.81, 30.79], [-2.14, 12.96, 28.43], [0.49, 12.76, 28.76], [4.08, 3.48, 39.34], [4.1, 6.17, 39.34], [0.03, 4.82, 37.3], [2.73, 4.82, 37.24], [4.1, 6.16, 35.15], [4.08, 3.48, 35.15], [2.72, 4.82, 33.04], [0.02, 4.81, 33.05], [4.09, 3.48, 30.95], [4.07, 6.18, 30.95], [-0.15, 4.76, 28.79], [2.57, 4.88, 29.05], [1.35, 0.79, 39.34], [1.37, 3.48, 39.34], [2.72, 2.13, 37.3], [0.01, 2.14, 37.24], [1.38, 3.48, 35.15], [1.36, 0.79, 35.15], [0.06, 2.12, 33.02], [2.77, 2.12, 33.0], [1.59, 0.78, 30.82], [1.35, 3.43, 30.91], [3.04, 2.16, 28.71], [0.36, 2.2, 28.58], [-1.3, 8.85, 39.34], [-1.28, 11.54, 39.34], [0.07, 10.19, 37.3], [2.77, 10.19, 37.24], [-1.28, 11.54, 35.15], [-1.3, 8.85, 35.15], [2.73, 10.2, 33.02], [0.03, 10.19, 33.01], [-1.43, 8.87, 30.91], [-1.31, 11.56, 30.87], [-0.44, 10.12, 28.74], [2.23, 10.42, 28.55], [1.39, 6.16, 39.34], [1.41, 8.85, 39.34], [2.75, 7.51, 37.3], [0.05, 7.51, 37.24], [1.41, 8.85, 35.15], [1.39, 6.16, 35.15], [0.02, 7.5, 33.03], [2.72, 7.52, 33.03], [1.34, 6.18, 30.97], [1.29, 8.86, 30.83], [2.67, 7.55, 28.71], [-0.03, 7.43, 28.83]], "largest_force_eV_per_A": 0.042}, "notes_on_the_results": {"warnings": ["CaGe₂O₅'s bare levels, and so the dipole, are those of its partly filled plane, and may be far from a real surface's. So may the line-up, where the crystals hardly bond.", "The Fermi level has reached r²SCAN's own conduction band, whose carriers hold it back, so the barriers are less sure. The edges are read just behind the relaxed atoms.", "The joined cell has rearranged, moving an atom of O in CaGe₂O₅ by 2.4 Å, and another search could end elsewhere.", "The crystals have begun to react or mix, and the values include that. These atoms have lost at least half of their shortest bonds to their own crystal, and are bonded to the other: 1 O of CaGe₂O₅ (from Ge to Al)."]}, "run_times": ["structure search with the learned potential PET-MAD and D3 (188 atoms): 513 s on 16 vCPUs (AMD EPYC).", "r²SCAN+rVV10 potentials and edges of a bulk crystal in our DFT code (16 atoms): 7 s on 16 vCPUs (AMD EPYC).", "HSE06 band edges of a bulk crystal in our DFT code (16 atoms): 16 s on 16 vCPUs (AMD EPYC).", "r²SCAN+rVV10 relaxation of a slab in our DFT code, 5 runs (60 to 188 atoms): 85 to 1,030 s each on 16 vCPUs (Intel Xeon).", "r²SCAN+rVV10 single point of a slab in our DFT code, 2 runs (188 atoms): 201 to 270 s each on 60 vCPUs (AMD EPYC, Intel Xeon).", "r²SCAN+rVV10 single point of a slab in our DFT code, 3 runs (60 to 128 atoms): 43 to 348 s each on 16 vCPUs (Intel Xeon)."]}